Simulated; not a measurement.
{"formula": "Na2MgSn2Se6", "space_group": "C2/m", "property": "effective masses", "method": {"name": "r²SCAN+rVV10 without spin–orbit coupling or phonons, as the bare bands' conductivity masses, averaged over each edge's carriers at 300 K", "program": "The DFT code and BoltzTraP2 26.3.1", "known_error": "In our tests against HSE06 with spin–orbit coupling, r²SCAN's mean masses were 8% off for the electrons of 12 semiconductors and 13% off for the holes of nine, which were mostly too light."}, "notes": ["A carrier's mass is the harmonic mean over directions.", "The distance to the next band is the least at one k-point, among the states within 0.1 eV of the edge.", "Coordinates of k are in the reciprocal axes of the conventional cell.", "The remaining notes are on the crystal's structure and ground state.", "The gap in r²SCAN+rVV10 is typically 20 to 30% too narrow, by our tests."], "caution": "Some of these results are doubtful; see the notes after them.", "values": {"electron_mass_mₑ": 0.62, "electron_masses_by_direction_mₑ": {"along a": 0.42, "along b": 0.74, "normal to the ab plane": 0.91}, "electron_density_of_states_mass_mₑ": 1.2, "effective_density_of_conduction_states_at_300_K_per_cm3": 3.4e+19, "conduction_bottom_at": "zone-boundary point k = (0.5, 0.5, −0.5)", "distance_to_the_next_conduction_band_eV": 0.6, "hole_mass_mₑ": 0.63, "hole_masses_by_direction_mₑ": {"along a": 0.37, "along b": 0.51, "normal to the ab plane": 6.4}, "hole_density_of_states_mass_mₑ": 3.7, "effective_density_of_valence_states_at_300_K_per_cm3": 1.8e+20, "valence_top_at": "near k = (0.12, 0.41, −0.27)", "distance_to_the_next_valence_band_eV": 0.06}, "structure": {"cell": {"a": 6.74, "b": 11.65, "c": 7.379, "beta": 108.16}, "sites": [["Na", "4g", 0, 0.1653, 0], ["Mg", "2c", 0, 0, 0.5], ["Sn", "4h", 0, 0.3309, 0.5], ["Se", "4i", 0.266, 0, 0.2854], ["Se", "8j", 0.2428, 0.1699, 0.7209]], "relaxed_in": "r²SCAN+rVV10", "starting_structure": "a guess, made by putting other elements into another crystal's structure, and relaxing or resizing it with learned potentials"}, "ground_state": {"method": "r²SCAN+rVV10", "program": "dft", "energy_above_hull_meV_per_atom": 4, "magnetic_order": "none"}, "notes_on_the_results": {"notes": ["A check of the slopes at some points suggests that the interpolation makes the holes about 8% too light."]}, "run_times": {"this_property": ["r²SCAN+rVV10 single point with band energies, 6 runs (11 atoms, 32 k-points): from 9 s (bands at 63 k-points) to 38 s (bands at 320 k-points) on 16 vCPUs, summing to 1.8 min.", "r²SCAN+rVV10 single point with band energies (11 atoms, 32 k-points, bands at 1 k-point): 12 s on 4 vCPUs (Intel Xeon).", "BoltzTraP2, band interpolation and Boltzmann transport (11 atoms, 7 bands, 729 irreducible k-points): 34 s on 4 vCPUs (AMD EPYC).", "Together these used 32 vCPU-minutes."]}}